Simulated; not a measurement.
{"formula": "YGaTe3", "space_group": "Ama2", "property": "band gap", "method": {"name": "HSE06, without phonons or spin–orbit coupling, but for the values that name the coupling", "program": "dft", "known_error": "In our tests on 150 semiconductors to which it gave 1 to 4 eV, HSE06 missed the measured gap by 0.3 eV on average, and was up to about 1 eV too narrow in ionic ones."}, "notes": ["The change that spin–orbit coupling makes to the gap is from HSE06 made self-consistent with it.", "In our tests on 16 gaps under 4 eV, HSE06 with the coupling was 0.2 eV narrower than measured on average, and it can be 1 eV narrower in an ionic crystal.", "Coordinates of k are in the reciprocal axes of the conventional cell."], "structure": {"cell": {"a": 4.266, "b": 23.641, "c": 7.068}, "sites": [["Y", "4b", 0.25, 0.168, 0], ["Ga", "4b", 0.25, 0.3784, 0.0747], ["Te", "4b", 0.25, 0.0687, 0.7189], ["Te", "4b", 0.25, 0.2769, 0.2401], ["Te", "4b", 0.25, 0.3959, 0.7139]], "relaxed_in": "r²SCAN+rVV10", "starting_structure": "a guess, made by putting other elements into a known structure and scaling its cell"}, "values": {"band_gap_eV": 1.04, "gap_type": "indirect", "valence_top_at": "Γ", "conduction_bottom_at": "zone-boundary point k = (0, 1, 0)", "least_direct_gap_eV": 1.16, "least_direct_gap_at": "zone-boundary point k = (0, 1, 0)", "band_gap_with_spin_orbit_eV": 0.83, "least_direct_gap_with_spin_orbit_eV": 0.93}, "ground_state": {"method": "r²SCAN+rVV10", "program": "dft", "energy_above_hull_meV_per_atom": 55, "band_gap_eV": 0.66, "band_gap_with_spin_orbit_eV": 0.48, "magnetic_order": "none"}, "notes_on_the_results": {"notes": ["At their nearest, the two edges' k-points lie 0.27 Å⁻¹ apart."]}, "run_times": {"this_property": ["HSE06 single point with band energies, 2 runs (10 atoms): 23 s (12 k-points, bands at 2 k-points) and 48 s (56 k-points, bands at 3 k-points) on 16 vCPUs (AMD EPYC).", "HSE06+SOC single point with band energies (10 atoms, 12 k-points, bands at 2 k-points): 2.3 min on 16 vCPUs (AMD EPYC).", "Together these used 55 vCPU-minutes."]}}